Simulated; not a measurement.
{"formula": "Ca3Ir3Si8", "space_group": "F-43m", "property": "magnetic ground state among collinear orders", "method": {"name": "r²SCAN", "program": "dft", "known_error": "On metals with no moment on V to Ni or in an f shell in our tests, it told rightly whether a magnet has a net moment or is an antiferromagnet in 4 of 7, gave moments to 7 of 18 that have no magnetic order, and made weak magnets' moments several times too large. Its competing phases and elements may have used any of our builds. Put on one zero, their energies agreed within 0.13 meV per atom in nine of ten, but about one magnetic run in fifty ended in another state."}, "notes": ["The moments are spins alone, and a site's is that within a sphere whose radius is about 0.4 of its atom's shortest bond.", "A label such as Ca3 counts that element's sites, in the structure's order.", "The values with spin–orbit coupling rest on a further run, with no atom moved and the spins started along c. All the others leave it out.", "The polarisation is averaged over about 0.1 eV.", "r²SCAN can give a metal moments that are too large, or that the real one lacks, and can choose the wrong order."], "caution": "Some of these results are doubtful; see the notes after them.", "structure": {"cell": {"a": 12.544}, "sites": [["Ca", "4a", 0, 0, 0], ["Ca", "4c", 0.25, 0.25, 0.25], ["Ca", "16e", 0.649, 0.649, 0.649], ["Ir", "24f", 0.255, 0, 0], ["Si", "16e", 0.4266, 0.4266, 0.4266], ["Si", "48h", 0.1771, 0.1771, 0.0332]], "relaxed_in": "r²SCAN", "starting_structure": "a guess, made by putting other elements into another crystal's structure, and relaxing or resizing it with learned potentials"}, "values": {"magnetic_order": "ferromagnetic", "kind_of_order_is_decided_in_this_method": false, "net_moment_μB_per_formula_unit": 0.46, "magnetisation_T": 0.022, "site_moments_μB": {"Ca3": 0.05}, "spin_polarisation_at_fermi_level_percent": 17, "with_spin_orbit": {"net_spin_moment_μB_per_formula_unit": 0.45}, "without_it_on_the_same_k_points": {"net_spin_moment_μB_per_formula_unit": 0.48}, "list_of_orders": [{"order": "parallel spins", "energy_meV_per_magnetic_atom": 0}, {"order": "no moments", "energy_meV_per_magnetic_atom": 48}]}, "ground_state": {"method": "r²SCAN", "program": "dft", "energy_above_hull_meV_per_atom": 98}, "notes_on_the_results": {"notes": ["By their coarse meshes of k-points, the list's energies can be several meV off.", "The magnetic order is undecided, since a rougher run with opposed spins, which are slight within the atomic spheres, ended near or below parallel spins and wasn't followed up. The values are for the lowest of the other states.", "No state is clearly lower than this one, of those found from five collinear starts. The list's distances and energies, per magnetic atom, are from rougher runs with fewer k-points, on the structure relaxed from parallel spins. With the two compared states relaxed and with the full k-points, the best other state lies 45 meV per magnetic atom higher. Most of the moment lies outside the spheres of the atoms that count as magnetic, so these energies aren't couplings between those atoms' spins. One rougher run, whose opposed spins are slight within the atomic spheres, ended 1.6 meV per magnetic atom below parallel spins, and isn't counted among the other states. So parallel spins may lead by less or not at all. The atoms that count as magnetic here are 2/3 of the Ca.", "The ground state's Fermi level lies about 0.2 eV below a gap of about 0.5 eV, with 1 hole between them for every 28 atoms. It isn't a half-metal: the majority spin has a gap of 0.48 eV, but the Fermi level lies 0.20 eV below it.", "Spin–orbit coupling takes the ground state's density of states at the Fermi level from 0.30 to 0.36 per eV per atom."]}}